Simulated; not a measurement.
{"property": "how strain changes a point defect's energies", "host": "monoclinic HfO2", "formula": "HfO2", "defect": "Nb on a site of Hf paired with an interstitial O", "symbol": "Nb_Hf–O_i", "method": "Plane-wave PAW DFT, in a supercell of 144 sites with one k-point away from Γ, Gaussian smearing of 0.01 eV and no symmetry, at 0 K and without vibrations, dispersion or spin–orbit coupling. Each charge starts from its own lowest site, structure and spin, which a search of many sites, rebonded shapes and random moves had found in r²SCAN and HSE06, without strain and with an older build. HSE06 relaxed the atoms to 0.005 eV/Å without strain, and to 0.01 at each strain of the series. DD-r²SCAN and r²SCAN each moved the atoms again, without strain. Each method has its own lattice and elastic constants, and its cutoff's middle is 510 eV in HSE06, 570 eV in DD-r²SCAN and 570 eV in r²SCAN. DD-r²SCAN is a dielectric-dependent global hybrid on r²SCAN, whose 22.0% of exact exchange is the inverse of r²SCAN's optical permittivity. Each relaxed cell was searched for lower electronic states, with an open shell's net spin held. A strained one starts from the unstrained structure and magnetic order, so another form may come lower under strain. Dipoles come from the stress less the perfect supercell's, averaged over the defect's own symmetry. Charged formation energies have Kumagai and Oba's correction, with r²SCAN's static permittivity and its slope in the strain. Their dipoles take the band edge's own slope, in place of the program's estimated offset.", "known_error": "Against measurements, and as a share of their mean size, HSE06 missed the volumes of 12 dopants in Si, Ge, GaAs and diamond by 20% on average, the pressure shifts of 16 levels in Si, Ge, GaAs and InP by 19%, and the traceless dipoles of 6 defects in Si and diamond by 26%, with every clear sign right. Most of those levels' shifts are largely the band's own. No other host was checked, and so no oxide or nitride.", "definitions": "Strain and stress are positive in tension. The conventional cell's a lies along x and its b in the plane of x and y, and tensors are listed as xx, yy, zz, yz, xz and xy. The elastic dipole is minus the formation energy's slope in the strain, with the atoms' chemical potentials fixed. The relaxation volume is that energy's slope in the pressure, where 1 Å³ is 6.24 meV/GPa. It's the crystal's change of volume at a fixed number of sites. An atom's listed neighbours are only its nearest, and may leave out bonds that are over about a tenth longer. A charged defect's values depend on where its electrons go, and have the Fermi level tied to the valence band's top unless they name the conduction band. Where a strain splits either edge, dipoles and slopes take its mean, while the series takes the highest valence state and the lowest conduction one. Under biaxial strain the crystal is a film on the named plane with a free face, and under uniaxial stress a bar along the named direction with free sides, both by linear elasticity. The values hold only for the printed form and its copies under the host's symmetry. Any form on an unlike site or along an unlike bond wasn't strained, though it can lie close in energy and have slopes of the other sign.", "notes": ["By the search it can also take the charge -3, +1 and +2, at which it wasn't strained.", "All the methods share a supercell and k-point that needn't have the host's symmetry. Where an unpaired electron has nearly equal orbitals to choose from, that can pick one or turn the dipole."], "host_crystal": {"space_group": "P2_1/c", "a_b_c_Å": {"HSE06": [5.127, 5.174, 5.302], "DD-r²SCAN": [5.102, 5.164, 5.274], "r²SCAN": [5.113, 5.182, 5.295]}, "β_in_HSE06_degrees": 99.6, "volume_per_atom_Å3": {"HSE06": 11.56, "DD-r²SCAN": 11.42, "r²SCAN": 11.53}, "bulk_modulus_GPa": {"HSE06": 209, "DD-r²SCAN": 202, "r²SCAN": 195}, "elastic_constants_in_HSE06_GPa": {"C11": 358, "C12": 180, "C13": 107, "C15": 45, "C22": 421, "C23": 174, "C25": -9, "C33": 305, "C35": 2, "C44": 97, "C46": -11, "C55": 101, "C66": 141}, "band_gap_eV": {"HSE06": 5.72, "DD-r²SCAN": 6.59, "r²SCAN": 4.59}, "gap_under_pressure_meV_per_GPa": {"HSE06": 0.4, "DD-r²SCAN": 7.8, "r²SCAN": 5.4}, "dipole_to_add_per_unit_charge_for_the_conduction_band_in_HSE06_eV": [0.9, 1.7, -2.1, 0.0, -2.7, 0.0]}, "states": [{"charge": -1, "net_spin_μB": 0, "structure_in_HSE06": {"point_group_within_0.1_Å": "1", "in_words": "One Nb has 7 O at 1.93 to 2.31 Å and 1 O at 2.46 Å, and lies 0.28 Å from a site of Hf, which in the perfect crystal has 7 neighbours at a mean 2.15 Å. One O has 1 Nb at 1.93 Å, 2 Hf at 2.19 to 2.21 Å and 1 O at 2.27 Å, and lies 0.89 Å from a site of O, which in the perfect crystal has 3 neighbours at a mean 2.08 Å. One O lies between the sites, with 1 Nb at 1.98 Å, 2 Hf at 2.17 to 2.23 Å and 2 O at 2.27 to 2.33 Å. The host's other largest moves are O by 0.44 Å and O by 0.33 Å.", "nearest_atoms_Å": ["Nb 0.59 -0.85 -0.27", "O -0.68 -0.20 1.04", "O 0.07 1.01 -0.73", "O -0.85 -2.13 -0.57", "O 0.20 -0.71 -2.30", "O 2.36 0.02 -1.12", "Hf -1.86 1.45 0.17", "Hf 0.36 1.07 2.50", "Hf 1.12 1.13 -2.69", "O 1.42 -2.41 1.18", "O 1.86 0.07 1.42", "O -0.93 -0.21 3.42", "O 1.89 -2.60 -1.40"]}, "Bader_charges_and_volumes_in_HSE06": "Nb +2.89 e and 8.8 Å³; O -1.25 e and 11.0 Å³; O -1.25 e and 10.8 Å³; the perfect host's Hf +2.77 e and 9.8 Å³; the perfect host's O -1.39 e and 12.5 Å³", "elastic_dipole_eV": {"HSE06": [-4.8, -2.4, 0.0, 1.5, 4.1, 2.5], "DD-r²SCAN": [-3.9, -3.9, 2.5, 1.6, 4.3, 2.5], "r²SCAN": [-3.0, -2.7, 2.8, 1.5, 4.1, 2.4]}, "relaxation_volume_Å3": {"HSE06": -2.3, "DD-r²SCAN": -1.2, "r²SCAN": -0.8}, "relaxation_volume_with_the_Fermi_level_at_the_conduction_band_Å3": {"HSE06": -2.4, "DD-r²SCAN": -2.5, "r²SCAN": -1.7}, "slopes_of_the_formation_energy": {"meV_per_%_of_biaxial_strain": {"(0 0 1)": {"HSE06": 86, "DD-r²SCAN": 114, "r²SCAN": 97}}, "meV_per_%_of_strain_under_uniaxial_stress": {"[1 0 0]": {"HSE06": 58, "DD-r²SCAN": 46, "r²SCAN": 43}}}}, {"charge": -2, "net_spin_μB": 1, "structure_in_HSE06": {"point_group_within_0.04_Å": "1", "in_words": "One Nb has 8 O at 2.04 to 2.36 Å, and lies 0.20 Å from a site of Hf, which in the perfect crystal has 7 neighbours at a mean 2.15 Å. One O has 1 Nb at 2.04 Å, 2 Hf at 2.12 to 2.13 Å and 2 O at 2.32 to 2.40 Å, and lies 0.87 Å from a site of O, which in the perfect crystal has 3 neighbours at a mean 2.08 Å. One O lies between the sites, with 1 Nb at 2.08 Å, 2 Hf at 2.08 to 2.17 Å and 2 O at 2.32 to 2.37 Å. The host's other largest moves are O by 0.50 Å, Hf by 0.40 Å and O by 0.35 Å. The largest moments, in μB, are 0.78 on Nb.", "nearest_atoms_Å": ["Nb 0.64 0.90 -0.27", "O -0.69 0.17 1.08", "O 0.04 -1.03 -0.77", "O -0.93 2.20 -0.57", "Hf -1.79 -1.39 0.16", "Hf 0.32 -1.05 2.51", "Hf 1.07 -1.13 -2.67", "O 0.20 0.72 -2.36", "O 2.38 -0.07 -1.16", "O 1.38 2.48 1.25", "O 1.86 -0.06 1.45", "O 1.85 2.60 -1.38", "O -0.97 0.20 3.46"]}, "Bader_charges_and_volumes_in_HSE06": "Nb +2.52 e and 10.1 Å³; O -1.31 e and 11.1 Å³; O -1.30 e and 10.9 Å³", "elastic_dipole_eV": {"HSE06": [1.3, 0.2, 2.6, -0.2, 4.0, -2.3], "DD-r²SCAN": [3.1, -1.0, 6.8, -0.5, 4.1, -2.2], "r²SCAN": [3.2, -0.1, 6.5, -0.3, 3.8, -2.3]}, "relaxation_volume_Å3": {"HSE06": 0.8, "DD-r²SCAN": 3.0, "r²SCAN": 3.1}, "relaxation_volume_with_the_Fermi_level_at_the_conduction_band_Å3": {"HSE06": 0.7, "DD-r²SCAN": 0.5, "r²SCAN": 1.4}, "slopes_of_the_formation_energy": {"meV_per_%_of_biaxial_strain": {"(0 0 1)": {"HSE06": 22, "DD-r²SCAN": 56, "r²SCAN": 43}}, "meV_per_%_of_strain_under_uniaxial_stress": {"[1 0 0]": {"HSE06": 10, "DD-r²SCAN": -9, "r²SCAN": -8}}}}], "levels": [{"transition": "(-1/-2)", "above_the_valence_band_eV": {"HSE06": 4.24, "DD-r²SCAN": 4.64, "r²SCAN": 3.61}, "growth_of_its_distance_from_the_valence_band_meV_per_GPa": {"HSE06": 20, "DD-r²SCAN": 27, "r²SCAN": 25}, "growth_of_its_distance_from_the_conduction_band_meV_per_GPa": {"HSE06": -19, "DD-r²SCAN": -19, "r²SCAN": -19}}], "agreement_of_the_methods": "Each of the defect's volumes and slopes has 3 methods. Of the 10 that aren't close to zero, they differ on the sign of 1 (the uniaxial slope for the charge -2 on [1 0 0]), and their range is a median 47% of the largest size. They agree on the order of the charges' volumes.", "series_in_HSE06": {"hydrostatic_pressure": {"volume_change_%": [-1.5, 0.0, 1.5], "pressure_GPa": [3.05, 0.0, -3.16], "band_gap_eV": [5.732, 5.718, 5.723], "charge_-1": {"change_in_formation_energy_meV": [-30, 0, 54], "mean_distance_from_Nb_to_its_5_nearest_O_Å": [2.02, 2.02, 2.019], "mean_distance_from_O_to_its_1_nearest_Nb_Å": [1.957, 1.956, 1.954]}, "charge_-2": {"change_in_formation_energy_meV": [42, 0, 3], "mean_distance_from_Nb_to_its_5_nearest_O_Å": [2.094, 2.097, 2.099], "mean_distance_from_O_to_its_1_nearest_Nb_Å": [2.055, 2.058, 2.059]}, "(-1/-2)_above_the_valence_band_eV": [4.31, 4.239, 4.188]}, "biaxial_strain_on_(0 0 1)": {"strain_%": [-2.0, -1.0, 0.0, 1.0, 2.0], "stress_GPa": [-8.91, -4.41, 0.0, 4.24, 8.28], "volume_change_per_unit_strain": 1.08, "band_gap_eV": [5.882, 5.782, 5.718, 5.67, 5.63], "rise_of_the_valence_top_beyond_its_mean_slope_meV": [-37, -8, 0, -7, -28], "charge_-1": {"change_in_formation_energy_meV": [-139, -81, 0, 88, 175], "mean_distance_from_Nb_to_its_5_nearest_O_Å": [2.017, 2.018, 2.02, 2.021, 2.023], "mean_distance_from_O_to_its_1_nearest_Nb_Å": [1.96, 1.958, 1.956, 1.954, 1.954]}, "charge_-2": {"change_in_formation_energy_meV": [19, -11, 0, 32, 76], "mean_distance_from_Nb_to_its_5_nearest_O_Å": [2.09, 2.093, 2.097, 2.1, 2.103], "mean_distance_from_O_to_its_1_nearest_Nb_Å": [2.054, 2.055, 2.058, 2.06, 2.063]}, "(-1/-2)_above_the_valence_band_eV": [4.397, 4.309, 4.239, 4.182, 4.14]}, "uniaxial_stress_along_[1 0 0]": {"strain_%": [-1.0, 0.0, 1.0], "stress_GPa": [-2.48, 0.0, 2.59], "volume_change_per_unit_strain": 0.49, "band_gap_eV": [5.737, 5.718, 5.7], "charge_-1": {"change_in_formation_energy_meV": [-53, 0, 63], "mean_distance_from_Nb_to_its_5_nearest_O_Å": [2.019, 2.02, 2.021], "mean_distance_from_O_to_its_1_nearest_Nb_Å": [1.955, 1.956, 1.957]}, "charge_-2": {"change_in_formation_energy_meV": [-3, 0, 15], "mean_distance_from_Nb_to_its_5_nearest_O_Å": [2.095, 2.097, 2.099], "mean_distance_from_O_to_its_1_nearest_Nb_Å": [2.054, 2.058, 2.06]}, "(-1/-2)_above_the_valence_band_eV": [4.288, 4.239, 4.191]}}, "run_times": ["HSE06 relaxation and search for lower states of the perfect supercell, in the DFT code (144 atoms): 42 s on one H200.", "HSE06 relaxation and search for lower states, in the DFT code, 2 runs (145 atoms): 41 to 42 s each on one H100.", "HSE06 relaxations and searches for lower states under strain of the perfect supercell, in the DFT code, 2 runs (144 atoms): 76 to 92 s each on one H200.", "HSE06 relaxations and searches for lower states under strain of the perfect supercell, in the DFT code (144 atoms): 138 s on one H100.", "HSE06 relaxations and searches for lower states under strain, in the DFT code, 2 runs (145 atoms): 305 to 429 s each on one H100.", "DD-r²SCAN relaxation and search for lower states of the perfect supercell, in the DFT code (144 atoms): 56 s on one H200.", "DD-r²SCAN relaxation and search for lower states, in the DFT code, 2 runs (145 atoms): 57 to 58 s each on one H100.", "r²SCAN relaxation and search for lower states of the perfect supercell, in the DFT code (144 atoms): 178 s on 16 vCPUs (AMD EPYC).", "r²SCAN relaxation and search for lower states, in the DFT code, 2 runs (145 atoms): 277 to 319 s each on 16 vCPUs (AMD EPYC 9755, Intel Xeon 6975P-C)."]}